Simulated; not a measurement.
{"property": "energy of slip along a plane", "host": "ZnSe", "host_structure": "zinc-blende", "slip": "slip by 1/6[1 1 -2] on (1 1 1), in the glide set", "condition": "10×10²⁰ free electrons per cm³", "series": ["The slip by 1/6[1 1 -2] on (1 1 1), in the glide set in zinc-blende ZnSe, by free carriers"], "definition": "It's the generalised stacking-fault energy: the excess over the perfect crystal, for each unit of area, as the crystal above a plane slips on that below. Its highest value is the unstable fault energy, and isn't a dislocation's Peierls barrier. On the straight path the atoms and the cell relax only along the normal. No atom relaxes along the vector, and the plane keeps its smallest cell, so a lower route may exist. The carriers have a uniform background of opposite charge in place of dopants, in the neutral crystal's lattice. The smearing weakens their binding, and a deep level can draw only on the carriers of this short cell.", "method": "r²SCAN, with plane waves and PAW, in a leaning periodic cell of 14 atoms with no vacuum, and one slip plane in its 23 Å. The learned potential PET-MAD mapped 99 shifts, up to 0.8 Å to either side of the straight path, in the unstrained neutral crystal. It found no route over 4% lower, and r²SCAN's top fell by under 2% when it was shaken and freed sideways. The plane waves faded out smoothly about a cutoff of 450 eV, with Gaussian smearing of 0.1 eV, and energies are taken to zero width. It was relaxed on 9×9×1 (generalised) k-points, and its energy is on 20×20×2 (generalised). The DFT code's search for lower electronic states ran on each final structure, and included magnetic ones. HSE06, PBEsol and LDA repeated the highest points and the end as single points on r²SCAN's structures, at 300, 300 and 300 eV. The structures were scaled by 0.994 for PBEsol and 0.983 for LDA, which brings the pure host to that functional's own volume. HSE06 took the coarser mesh, and its energies add r²SCAN's change from that to the finer one. There is no spin–orbit coupling, and no vibration or temperature. Neighbours are listed out to 2.99 Å, or to 1.22 times the nearest one's distance if that is more.", "known_errors": "The energy of slip hasn't been checked against measurements. Cells half as long again moved six curves' tops by 0.3% on average. A search on a wider grid, with about four times the points, found no lower unbroken path for any of 20 curves drawn at random. The effect of strain or of carriers hasn't been checked against measurements.", "geometry_r2SCAN": {"vector_in_the_printed_cells_ang": [2.003, 1.157, 0.0], "its_length_ang": 2.313, "gap_between_the_atomic_planes_ang": 0.818}, "straight_path": {"highest_energy_mJ_per_m2": {"r2SCAN": 703, "HSE06": 698, "PBEsol": 741, "LDA": 809}, "agreement": "The methods agree on the sign. They span 111, or 15% of their mean size.", "its_share_of_the_vector": 0.5, "steepest_slope_r2SCAN_GPa": 10.15, "curve_r2SCAN": {"share_of_the_vector": [0.1, 0.2, 0.3, 0.4, 0.5, 0.6, 0.7, 0.8, 0.9, 1.0], "energy_mJ_per_m2": [128, 357, 548, 664, 703, 668, 559, 374, 152, 29.0], "restoring_stress_GPa": [9.18, 9.64, 6.7, 3.29, 0.1, -3.08, -6.43, -9.33, -8.94, 0.0], "expansion_along_the_normal_ang": [0.05, 0.14, 0.21, 0.26, 0.28, 0.26, 0.22, 0.15, 0.07, 0.02], "shortest_distance_across_the_plane_ang": ["Se–Zn 2.37", "Se–Zn 2.34", "Se–Zn 2.32", "Se–Zn 2.32", "Se–Zn 2.31", "Se–Zn 2.32", "Se–Zn 2.32", "Se–Zn 2.34", "Se–Zn 2.38", "Se–Zn 2.46"]}, "at_the_highest_point_r2SCAN": {"on_the_coarser_mesh_mJ_per_m2": 704, "nearest_inequivalent_atoms": [{"element": "Se", "height_ang": -3.83, "neighbours_ang": "1 Zn at 2.439, 3 Zn at 2.457", "bader_charge_e": -0.85}, {"element": "Zn", "height_ang": -3.0, "neighbours_ang": "1 Se at 2.424, 3 Se at 2.457", "bader_charge_e": 0.83}, {"element": "Se", "height_ang": -0.58, "neighbours_ang": "2 Zn at 2.315, 1 Zn at 2.424", "bader_charge_e": -0.87}, {"element": "Zn", "height_ang": 0.58, "neighbours_ang": "2 Se at 2.315, 1 Se at 2.409", "bader_charge_e": 0.8}, {"element": "Se", "height_ang": 2.99, "neighbours_ang": "1 Zn at 2.409, 3 Zn at 2.457", "bader_charge_e": -0.85}, {"element": "Zn", "height_ang": 3.82, "neighbours_ang": "1 Se at 2.447, 3 Se at 2.457", "bader_charge_e": 0.8}], "cell_ang": [[4.007, 0.0, 0.0], [2.003, 3.47, 0.0], [-1.002, 1.735, 23.179]], "atoms_ang": ["Zn 2.003 1.157 0.342", "Se 2.003 1.157 2.788", "Zn 4.007 2.313 3.617", "Se 4.007 2.313 6.056", "Zn 2.003 3.470 6.884", "Se 2.003 3.470 9.308", "Zn 3.005 1.735 10.468", "Se 3.005 1.735 12.876", "Zn 1.002 2.892 13.703", "Se 1.002 2.892 16.150", "Zn 3.005 4.048 16.974", "Se 3.005 4.048 19.425", "Zn 3.005 1.735 20.248", "Se 3.005 1.735 22.697"]}}, "energy_at_the_straight_path's_end_mJ_per_m2": {"r2SCAN": 29.0}, "perfect_crystal_r2SCAN": {"space_group": "F-43m (216)", "unstrained_cell_to_which_the_indices_refer": {"a_ang": 5.667, "b_ang": 5.667, "c_ang": 5.667, "alpha": 90.0, "beta": 90.0, "gamma": 90.0}, "bulk_modulus_at_fixed_shape_and_sites_GPa": 65, "unstrained_gap_eV": 1.88, "atoms": [{"element": "Zn", "neighbours_ang": "4 Se at 2.454", "bader_charge_e": 0.81}, {"element": "Se", "neighbours_ang": "4 Zn at 2.454", "bader_charge_e": -0.85}]}, "run_times": ["r²SCAN relaxation of the perfect crystal, in the DFT code (2 atoms): 9 s on 8 vCPUs (AMD EPYC).", "a search of paths of slip on the learned potential PET-MAD (8 atoms): 20 s on 16 vCPUs (AMD EPYC).", "r²SCAN single points of the perfect crystal, in the DFT code (14 atoms): 318 s on 8 vCPUs (Intel Xeon).", "r²SCAN relaxations and single points along a slip, in the DFT code, 2 runs (14 atoms): 356 to 2,908 s each on 16 vCPUs (Intel Xeon, Intel Xeon 6975P-C).", "HSE06 single points on r²SCAN's structures, in the DFT code (14 atoms): 295 s on 16 vCPUs (AMD EPYC).", "PBEsol search for the perfect crystal's volume, in the DFT code (2 atoms): 4 s on 8 vCPUs (AMD EPYC).", "PBEsol single points on r²SCAN's structures, in the DFT code (14 atoms): 188 s on 16 vCPUs (Intel Xeon Platinum 8488C).", "LDA search for the perfect crystal's volume, in the DFT code (2 atoms): 4 s on 8 vCPUs (AMD EPYC).", "LDA single points on r²SCAN's structures, in the DFT code (14 atoms): 152 s on 16 vCPUs (Intel Xeon 6975P-C)."]}